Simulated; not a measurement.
{"formula": "Hf4GeC3", "space_group": "P6_3/mmc", "property": "Bader charges", "method": {"name": "r²SCAN, with Bader's analysis of the density", "program": "our DFT code", "known_error": "In our tests on over 100 crystals, our DFT code's and VASP's mean charges of an element differed by 0.01 e in the median, and by about 0.3 e at most, in perchlorates, where our DFT code's match a calculation with all the electrons."}, "notes": ["Sites are numbered by element in the order of the structure's list, and are given only where an element's atoms differ by 0.05 e or more.", "A Bader charge is not an oxidation state: in a salt it's usually smaller, and in an alloy it also counts how the atoms share the space.", "Our own script averages the atoms' charges, and gives any maximum of the density on a bond between two like atoms of a non-metal or metalloid to those atoms.", "Electrons between the atoms, as in an electride, count as an atom's unless the density has a maximum there.", "The values leave out spin–orbit coupling."], "values": {"mean_charges_e": {"Hf": 1.9, "Ge": -1.19, "C": -2.14}, "charges_of_unlike_sites_e": {"Hf1": 1.79, "Hf2": 2.01}, "mean_basin_volumes_Å3": {"Hf": 12.0, "Ge": 23.3, "C": 14.0}}, "structure": {"cell": {"a": 3.306, "c": 23.977}, "sites": [["Hf", "4e", 0, 0, 0.162], ["Hf", "4f", "1/3", "2/3", 0.0539], ["Ge", "2c", "1/3", "2/3", 0.25], ["C", "2a", 0, 0, 0], ["C", "4f", "1/3", "2/3", 0.6135]], "relaxed_in": "r²SCAN", "starting_structure": "a guess, made by putting other elements into another crystal's structure, and relaxing or resizing it with learned potentials"}, "ground_state": {"method": "r²SCAN", "program": "our DFT code", "energy_above_hull_meV_per_atom": 0, "magnetic_order": "none"}, "run_times": {"this_property": ["Our DFT code, r²SCAN single point with Bader charges (16 atoms, 675 k-points): 23 s on 16 vCPUs (Intel Xeon)."]}}